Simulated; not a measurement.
{"formula": "V11Ga", "space_group": "Immm", "property": "magnetic ground state among collinear orders", "method": {"name": "r²SCAN", "program": "dft", "known_error": "On metals of V to Ni other than oxides and halides in our tests, it told rightly whether a magnet has a net moment or is an antiferromagnet in 82 of 96, made strong magnets' net moments 14% too large on average, and gave moments to 13 of 22 that have no magnetic order. Its competing phases and elements may have used any of our builds. Put on one zero, their energies agreed within 0.13 meV per atom in nine of ten, but about one magnetic run in fifty ended in another state."}, "notes": ["The moments are spins alone, and a site's is that within a sphere whose radius is about 0.4 of its atom's shortest bond.", "A label such as V2 counts that element's sites, in the structure's order.", "Plain r²SCAN's moments in the antiferromagnetic metals that we tested were about right where the measured ones are large, but 1 to 2 μB too high where those are about 2 μB or less. Plain r²SCAN also gives moments, small or large, to many metals that have no magnetic order."], "caution": "Some of these results are doubtful; see the notes after them.", "structure": {"cell": {"a": 4.248, "b": 6.02, "c": 12.741}, "sites": [["V", "2a", 0, 0, 0], ["V", "4h", 0, 0.2672, 0.5], ["V", "4i", 0, 0, 0.3367], ["V", "4j", 0.5, 0, 0.1682], ["V", "8l", 0, 0.2434, 0.172], ["Ga", "2d", 0.5, 0, 0.5]], "relaxed_in": "r²SCAN", "starting_structure": "a guess, made by putting other elements into another crystal's structure, and relaxing or resizing it with learned potentials"}, "values": {"magnetic_order": "antiferromagnetic", "kind_of_order_is_decided_in_this_method": true, "net_moment_μB_per_formula_unit": 0.0, "site_moments_μB": {"V2": [1.19, -1.19], "V5": [0.89, -0.89]}, "list_of_orders": [{"order": "the ground state's order (spins opposed in all of the V2–V2 pairs at 2.80 Å)", "energy_meV_per_magnetic_atom": -25}, {"order": "spins opposed in all of the V1–V2 pairs at 2.54 Å and none of the V2–V2 pairs at 2.80 Å (0.3 μB on V)", "energy_meV_per_magnetic_atom": -1.9}, {"order": "no moments", "energy_meV_per_magnetic_atom": 0}]}, "ground_state": {"method": "r²SCAN", "program": "dft", "energy_above_hull_meV_per_atom": 13}, "notes_on_the_results": {"notes": ["By their coarse meshes of k-points, the list's energies can be several meV off.", "Spins are opposed in all of the V2–V2 pairs at 2.80 Å and in all of the V5–V5 pairs at 2.91 Å. The spins form alternating (110) layers, 1.8 Å apart.", "This is the lowest state found from 24 collinear starts. The list's distances and energies, per magnetic atom, are from rougher runs with fewer k-points, on one structure close to the final one. With the two compared states relaxed and with the full k-points, this state lies 16.6 meV per magnetic atom below the state without moments. The atoms that count as magnetic here are 6/11 of the V."]}}